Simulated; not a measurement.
{"series": "Wet etching by F⁻, with 2 further water molecules: MH–H with two M′H₃ groups", "what_changes": "the elements M and M′", "about": "These values are gathered from the members' own records, and the series may have further members that aren't given here. A pair of members is compared in the methods that have both. The methods disagree on it if two put it in opposite orders, each by more than any stated margin, and it's otherwise too close to tell if one is within that margin. Signs are counted likewise. A percentage is null where the mean size is within the margin. Agreement between methods doesn't show that they're right.", "quantities": [{"quantity": "the free-energy barrier at 25 °C, in kJ/mol, as the largest rise from the separate reactants, their complex or an intermediate", "methods_and_checks": ["Each cluster is a free molecule, whose name gives the bond that breaks after a dash, or as atoms 1 and 2 of its SMILES, and one step's rate isn't a film's etch rate. The functionals' values are def2-TZVPD single points by PySCF 2.15.1, in SMD water unless another continuum is named, on B3LYP-D4's structures, which a learned potential proposed, and with B3LYP-D4's vibrations. Any CCSD(T) is Psi4 1.11's DLPNO, with MP2's correction to the basis limit and ωB97M-V's solvation. The separate reactants are the cluster alone, and the etchant with its waters, each at 1 mol/L but for water, which is pure. Every method's barrier is along the path whose top is the lowest found by ωB97M-V, though it may start from a minimum beside that path, and every method's highest free energy is on that same path, which needn't be the lowest by the other methods. These calculations missed their check against measurements. ωB97M-V's barriers are 13 kJ/mol (17%) off on average for molecules in water, and order 49 of 53 clearly different pairs rightly, but its differences are about as far off as the measured ones are large. Against films' etch rates it's 27 kJ/mol (30%) off for Si, Ge and their compounds, and 44 (54%) too low for metals' oxides. It orders only 24 of 35 clear pairs of films rightly, and wrongly makes nitride faster than silica in dilute HF, and Ge slower than Si in H₂O₂."], "members": [{"member": "SiH(SiH₃)₂–H", "note": "Associative.", "ωB97M-V": 109.7, "PBE0-D3(BJ)": 108.2, "r²SCAN-D4": 97.3, "LC-ωPBE-D3(BJ)": 116.8, "CCSD(T)": 118.6, "ωB97M-V in C-PCM": 115.3}, {"member": "GeH(GeH₃)₂–H", "note": "Direct.", "ωB97M-V": 165.4, "PBE0-D3(BJ)": 159.8, "r²SCAN-D4": 147.8, "LC-ωPBE-D3(BJ)": 172.0, "ωB97M-V in C-PCM": 169.6}], "agreement": {"margin": 4.0, "all methods": {"on_each_member's_sign": {"agree": 2, "disagree": 0}, "on_each_pair's_order": {"agree": 1, "disagree": 0}}, "PBE0-D3(BJ) against ωB97M-V": {"on_each_member's_sign": {"agree": 2, "disagree": 0}, "on_each_pair's_order": {"agree": 1, "disagree": 0}, "mean_difference": -3.55, "mean_absolute_difference_as_percent_of_the_mean_size": 2.6, "mean_absolute_difference_in_changes_between_members_as_percent_of_their_mean_size": 7.4}, "r²SCAN-D4 against ωB97M-V": {"on_each_member's_sign": {"agree": 2, "disagree": 0}, "on_each_pair's_order": {"agree": 1, "disagree": 0}, "mean_difference": -15.0, "mean_absolute_difference_as_percent_of_the_mean_size": 10.9, "mean_absolute_difference_in_changes_between_members_as_percent_of_their_mean_size": 9.3}, "LC-ωPBE-D3(BJ) against ωB97M-V": {"on_each_member's_sign": {"agree": 2, "disagree": 0}, "on_each_pair's_order": {"agree": 1, "disagree": 0}, "mean_difference": 6.85, "mean_absolute_difference_as_percent_of_the_mean_size": 5.0, "mean_absolute_difference_in_changes_between_members_as_percent_of_their_mean_size": 0.9}, "ωB97M-V in C-PCM against ωB97M-V": {"on_each_member's_sign": {"agree": 2, "disagree": 0}, "on_each_pair's_order": {"agree": 1, "disagree": 0}, "mean_difference": 4.9, "mean_absolute_difference_as_percent_of_the_mean_size": 3.6, "mean_absolute_difference_in_changes_between_members_as_percent_of_their_mean_size": 2.5}}}, {"quantity": "the path's highest free energy above the separate reactants at 25 °C, in kJ/mol", "methods_and_checks": ["Each cluster is a free molecule, whose name gives the bond that breaks after a dash, or as atoms 1 and 2 of its SMILES, and one step's rate isn't a film's etch rate. The functionals' values are def2-TZVPD single points by PySCF 2.15.1, in SMD water unless another continuum is named, on B3LYP-D4's structures, which a learned potential proposed, and with B3LYP-D4's vibrations. Any CCSD(T) is Psi4 1.11's DLPNO, with MP2's correction to the basis limit and ωB97M-V's solvation. The separate reactants are the cluster alone, and the etchant with its waters, each at 1 mol/L but for water, which is pure. Every method's barrier is along the path whose top is the lowest found by ωB97M-V, though it may start from a minimum beside that path, and every method's highest free energy is on that same path, which needn't be the lowest by the other methods. These calculations missed their check against measurements. ωB97M-V's barriers are 13 kJ/mol (17%) off on average for molecules in water, and order 49 of 53 clearly different pairs rightly, but its differences are about as far off as the measured ones are large. Against films' etch rates it's 27 kJ/mol (30%) off for Si, Ge and their compounds, and 44 (54%) too low for metals' oxides. It orders only 24 of 35 clear pairs of films rightly, and wrongly makes nitride faster than silica in dilute HF, and Ge slower than Si in H₂O₂."], "members": [{"member": "SiH(SiH₃)₂–H", "ωB97M-V": 109.7, "PBE0-D3(BJ)": 108.2, "r²SCAN-D4": 97.3, "LC-ωPBE-D3(BJ)": 116.8, "CCSD(T)": 118.6, "ωB97M-V in C-PCM": 115.3}, {"member": "GeH(GeH₃)₂–H", "ωB97M-V": 165.4, "PBE0-D3(BJ)": 159.8, "r²SCAN-D4": 147.8, "LC-ωPBE-D3(BJ)": 172.0, "ωB97M-V in C-PCM": 169.6}], "agreement": {"margin": 4.0, "all methods": {"on_each_member's_sign": {"agree": 2, "disagree": 0}, "on_each_pair's_order": {"agree": 1, "disagree": 0}}, "PBE0-D3(BJ) against ωB97M-V": {"on_each_member's_sign": {"agree": 2, "disagree": 0}, "on_each_pair's_order": {"agree": 1, "disagree": 0}, "mean_difference": -3.55, "mean_absolute_difference_as_percent_of_the_mean_size": 2.6, "mean_absolute_difference_in_changes_between_members_as_percent_of_their_mean_size": 7.4}, "r²SCAN-D4 against ωB97M-V": {"on_each_member's_sign": {"agree": 2, "disagree": 0}, "on_each_pair's_order": {"agree": 1, "disagree": 0}, "mean_difference": -15.0, "mean_absolute_difference_as_percent_of_the_mean_size": 10.9, "mean_absolute_difference_in_changes_between_members_as_percent_of_their_mean_size": 9.3}, "LC-ωPBE-D3(BJ) against ωB97M-V": {"on_each_member's_sign": {"agree": 2, "disagree": 0}, "on_each_pair's_order": {"agree": 1, "disagree": 0}, "mean_difference": 6.85, "mean_absolute_difference_as_percent_of_the_mean_size": 5.0, "mean_absolute_difference_in_changes_between_members_as_percent_of_their_mean_size": 0.9}, "ωB97M-V in C-PCM against ωB97M-V": {"on_each_member's_sign": {"agree": 2, "disagree": 0}, "on_each_pair's_order": {"agree": 1, "disagree": 0}, "mean_difference": 4.9, "mean_absolute_difference_as_percent_of_the_mean_size": 3.6, "mean_absolute_difference_in_changes_between_members_as_percent_of_their_mean_size": 2.5}}}]}